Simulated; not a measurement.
{"formula": "Fr5O6At", "space_group": "C2/m", "property": "relaxed structure and formation energy", "method": {"name": "r²SCAN+rVV10", "program": "our DFT code", "known_error": "On compounds with a large volume per atom in our tests, it missed measured formation enthalpies by 0.06 eV per atom and volumes by 1.7% on average."}, "notes": ["A learned potential took the relaxation's first steps, and DFT finished it. No distortion of lower symmetry was looked for, except any that an order of spins or orbitals brings, so the crystal may be unstable against one.", "The values with spin–orbit coupling rest on a further run, with no atom moved. All the others leave it out. In our tests on six compounds, our DFT code and VASP differed by 0.01 eV per atom on average in the coupling's effect on the formation energy.", "The hull is built from a list of measured and predicted phases of these elements, in the same method. Most of those were relaxed by a learned potential and then loosely by DFT, which in a few left the potential's cell as it was.", "A label such as Fr1 counts that element's sites, in the structure's order.", "Our list of phases has no other structure of this formula, so none was compared.", "Nearly all the compounds of At and Fr from which the hull is built are copies of like elements' compounds, so a missing competing phase is likelier than usual.", "Spin–orbit coupling, left out unless a result names it, is strong in At. In our r²SCAN tests it raised four astatides' formation energies by 0.2 eV per At atom, lowered KAtF₄'s by as much, and narrowed the astatides' gaps by up to 0.9 eV.", "Astatine and francium have no stable isotopes, so this crystal is radioactive.", "The gap in r²SCAN+rVV10 is typically 20 to 30% too narrow, by our tests."], "structure": {"cell": {"a": 7.251, "b": 12.526, "c": 6.911, "beta": 109.46}, "sites": [["Fr", "2a", 0, 0, 0], ["Fr", "4g", 0, 0.3314, 0], ["Fr", "4h", 0, 0.1665, 0.5], ["O", "4i", 0.3371, 0, 0.6891], ["O", "8j", 0.1734, 0.3864, 0.6763], ["At", "2d", 0, 0.5, 0.5]], "relaxed_in": "r²SCAN+rVV10", "before_relaxation": {"source": "a guess, made by putting other elements into another crystal's structure, with its cell estimated from like compounds, by learned potentials and a fit to DFT's volumes", "space_group": "C2/m", "cell": {"a": 7.353, "b": 12.631, "c": 7.068, "beta": 110.18}, "sites": [["Fr", "2a", 0, 0, 0], ["Fr", "4g", 0, 0.333, 0], ["Fr", "4h", 0, 0.1665, 0.5], ["O", "4i", 0.3299, 0, 0.6875], ["O", "8j", 0.1786, 0.3825, 0.6829], ["At", "2d", 0, 0.5, 0.5]]}}, "values": {"formation_energy_eV_per_atom": -1.206, "energy_above_hull_meV_per_atom": 0, "band_gap_eV": 1.29, "gap_is_direct": true, "least_direct_gap_eV": 1.29, "density_g_per_cm3": 7.97, "volume_Å3_per_atom": 24.66, "magnetic_order": "none", "formation_energy_with_spin_orbit_eV_per_atom": -1.154, "band_gap_with_spin_orbit_eV": 1.32, "least_direct_gap_with_spin_orbit_eV": 1.32, "dimensions_of_bonding": 3, "is_polar": false, "nearest_neighbours_Å": {"O–At": 2.02, "Fr–O": 2.96}, "neighbours": {"Fr1": "6 O (4 at 3.02 and 2 at 3.75 Å)", "Fr2": "6 O (2 at 2.96, 2 at 2.99 and 2 at 3.81 Å) [4 more O at 4.47 to 4.58 Å]", "Fr3": "6 O (2 at 3.07, 2 at 3.10 and 2 at 3.15 Å)", "O1": "1 At at 2.03 Å and 5 Fr (2 at 2.96, 2 at 3.15 and 1 at 3.75 Å)", "O2": "1 At at 2.02 Å and 5 Fr (4 at 2.99 to 3.10 and 1 at 3.81 Å)", "At": "6 O (4 at 2.02 and 2 at 2.03 Å)"}, "shortest_distances_of_other_pairs_Å": {"Fr–At": 4.05}, "lowest_mixture_of_other_formulas": [{"formula": "Fr4O5At", "space_group": "I4", "share_of_atoms": 0.833, "formation_energy_eV_per_atom": -1.188, "structure_is_by_analogy": true}, {"formula": "Fr2O2", "space_group": "Immm", "share_of_atoms": 0.167, "formation_energy_eV_per_atom": -1.128, "structure_is_by_analogy": true}], "energy_above_that_mixture_meV_per_atom": -28}, "notes_on_the_results": {"notes": ["The formation energy is relative to bcc Fr (a calculated form, as the solid has never been made), O₂ molecules and solid At₂ (a calculated form, as the solid has never been made).", "The relaxed crystal is itself among the listed phases, one built by analogy with a form of Na₅IO₆.", "No moments survive from a start with parallel spins.", "The band gap is direct, at Γ. The valence bands are as high at the zone-boundary point k = (0, 0, 0.5), to within 0.01 eV. Here k is in the reciprocal axes of the conventional cell."]}, "run_times": {"relaxation_and_ground_state": ["The learned potential PET-MAD, first guess at the structure, which DFT may not use (12 atoms): 11 s on 4 vCPUs (AMD EPYC).", "Our DFT code, r²SCAN+rVV10 single point, 2 runs (12 atoms): 32 s (3×3×3 k-mesh) and 1.8 min (36 k-points, spin-polarised) on 4 vCPUs (Intel Xeon).", "Our DFT code, r²SCAN+rVV10 single point (12 atoms, 150 k-points): 21 s on 16 vCPUs (Intel Xeon).", "Our DFT code, r²SCAN+rVV10 relaxation (12 atoms, 36 k-points, 8 steps): 64 s on 16 vCPUs (Intel Xeon).", "Our DFT code, r²SCAN+rVV10 single point with band energies (12 atoms, 36 k-points, bands at 83 k-points): 19 s on 16 vCPUs (Intel Xeon).", "Our DFT code, r²SCAN+rVV10 single point with band energies, 2 runs (12 atoms, 36 k-points): 43 s (bands at 21 k-points) and 50 s (bands at 11 k-points) on 4 vCPUs (Intel Xeon).", "Our DFT code, r²SCAN+rVV10+SOC single point with band energies (12 atoms, 3×3×3 k-mesh, bands at 10 k-points): 52 s on 16 vCPUs (Intel Xeon).", "Together these used 58 vCPU-minutes."]}}